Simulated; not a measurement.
{"title": "P (adatom) + Si (top layer) → P (top layer) + Si (adatom), on Si(001)-2×1, strained by −1.5% in its plane", "sort": "incorporation of an adatom", "process": "epitaxy on Si from the vapour, or its doping, pretreatment or contamination", "equation": "P (adatom) + Si (top layer) → P (top layer) + Si (adatom)", "surface": "Si(001)-2×1, strained by −1.5% in its plane: rows of dimers, eight to a cell. It is clean.", "series": [{"series": "incorporation of an adatom, as the strain changes (dopant: P; crystal: Si; face: (001)-2×1; cover: none)", "what_changes": "the strain", "here": "strained by −1.5% in its plane"}, {"series": "incorporation of an adatom, as the dopant changes (crystal: Si; face: (001)-2×1; cover: none; strain: strained by −1.5% in its plane)", "what_changes": "the dopant", "here": "P"}], "method": {"slab": "The slab has 7 atomic layers, and was built, before its strain, at the bulk's r²SCAN+rVV10 lattice constants. Its lowest two layers are held, as is the underside's ending of H. The top's reconstruction and cover were chosen, and weren't tested against others. For this record DFT relaxed all but the 64 held atoms of the slab's 145 (Si₁₁₂PH₃₂), in a periodic cell of 15.14 by 15.14 Å at 90° (2.29 nm²) that is 22.5 Å high.", "dft": "Plane-wave PAW DFT in our DFT code, with a cutoff of 510 eV (around which the plane waves fade out), the single k-point (0.25, 0.25), Gaussian smearing of 0.02 eV and a dipole correction. Structures were converged on r²SCAN+rVV10's own forces, to 0.03 eV/Å unless a doubt says otherwise, by our optimiser, in which a learned potential only chooses the next point. Each energy is then a single point with a search for lower electronic states, magnetic ones included. The values in HSE06-D3(BJ), rev-vdW-DF2 and RPBE are such single points on r²SCAN+rVV10's structures, and not those methods' own minima or saddles. RPBE has no dispersion term, so can put a state that dispersion binds, as it does a large adsorbed molecule, far too high.", "search": "Where a state's sites or forms were searched, that was done with the potential PET-MAD (PET-MAD-S 1.6, learned from r²SCAN without spin), with D3(BJ) added. DFT relaxed the lowest few, and its lowest is given, passing over any that were seen to have split or swapped atoms. A lower form may exist.", "warnings": "The optimiser's points go through the program's interface for dynamics, which can warn of a trajectory's energy whenever the search jumps to an unrelated structure. A real change of electronic state at a given structure shows against its single point, and is then listed as a doubt."}, "known_errors": ["This sort of energy hasn't been checked against measurements.", "On our structures, mostly of non-metals, VASP's single points repeated 133 of r²SCAN+rVV10's barriers to 0.008 eV on average (1% of their mean size), and 159 reaction energies to 0.012 eV (1%). A finer k-mesh moved such values by under 0.01 eV on average (under 1%), and by 0.17 eV at most.", "Energies are electronic ones, extrapolated to no smearing, with no zero-point, thermal or entropy terms and no spin–orbit coupling. They hold for this slab and coverage, and the slab's size wasn't varied for this case."], "values": [{"quantity": "incorporation energy", "definition": "The change in energy as an adatom of P and one Si atom of the top layer swap roles, which is negative where that is favoured. Each adatom is in the lowest place that was found near the site. No path between the two was calculated.", "eV": {"r²SCAN+rVV10": -0.45, "HSE06-D3(BJ)": -0.42, "rev-vdW-DF2": -0.41, "RPBE": -0.39}, "agreement": "The slab's 3 methods with dispersion agree on the sign, and span 0.04 eV, or 9% of r²SCAN+rVV10's value. RPBE, without dispersion, has the same sign as r²SCAN+rVV10."}], "notes": ["HSE06-D3(BJ)'s values are less sure, since the program warned of the state “P as an adatom” and the state “P in the top layer, and the Si atom that it displaced as an adatom nearby” (dispersion reference change)."], "states": {"about": "All of these are r²SCAN+rVV10's, unless a key names another method. An atom's number is its place in the cell, and a bonded neighbour is any atom within about 1.3 times the sum of the covalent radii, which at a saddle can be a mere contact. Bader's charges are left out where their basins were doubtful, and on a slab with covalent bonds between like atoms, where their signs can mislead. Löwdin's are on another scale, and are too positive by the electrons that their orbitals miss, as their mean shows. Atoms' moments are Hirshfeld's. A slab's gap and edges are those of the whole thin slab at its k-points, surface states and underside included, so they aren't the material's own. Those points omit Γ, so they can overstate even the slab's gap, and serve only to compare states. The dipole is the whole cell's, and is positive where its positive end is on top.", "each": [{"state": "P as an adatom", "formula": "Si₁₁₂PH₃₂", "forms_relaxed_by_dft": 4, "bonded_neighbours_Å": {"P145": "Si12 2.26, Si28 2.27, Si16 2.28", "Si11": "Si23 2.33, Si27 2.33, Si12 2.34"}, "loewdin_charges_e": {"P145": -0.07, "Si11": 0.04, "mean of all atoms": 0.04}, "moments_muB": {"cell": 1.0, "Si11": 0.55}, "gap_eV": {"r²SCAN+rVV10": 0.66, "HSE06-D3(BJ)": 1.02}, "band_edges_from_the_vacuum_eV": {"r²SCAN+rVV10": {"highest_filled": -5.28, "lowest_empty": -4.62}, "HSE06-D3(BJ)": {"highest_filled": -5.43, "lowest_empty": -4.41}}, "dipole_e_Å": -0.29, "positions_Å": "Si11 8.10 7.60 14.97; Si12 10.43 7.73 14.97; Si16 10.30 11.22 14.96; Si23 7.65 5.59 13.89; Si27 7.57 9.59 13.90; Si28 11.35 9.47 13.57; P145 11.53 9.51 15.83"}, {"state": "P in the top layer, and the Si atom that it displaced as an adatom nearby", "formula": "Si₁₁₂PH₃₂", "forms_relaxed_by_dft": 8, "bonded_neighbours_Å": {"Si145": "Si12 2.34, Si8 2.37, Si24 2.41", "P11": "Si23 2.28, Si27 2.30, Si12 2.31"}, "loewdin_charges_e": {"Si145": -0.01, "P11": -0.16, "mean of all atoms": 0.04}, "moments_muB": {"cell": 1.0, "Si7": 0.57}, "gap_eV": {"r²SCAN+rVV10": 0.78, "HSE06-D3(BJ)": 1.16}, "band_edges_from_the_vacuum_eV": {"r²SCAN+rVV10": {"highest_filled": -5.37, "lowest_empty": -4.58}, "HSE06-D3(BJ)": {"highest_filled": -5.53, "lowest_empty": -4.37}}, "dipole_e_Å": -0.28, "positions_Å": "Si8 10.60 3.93 15.11; P11 8.07 7.59 15.16; Si12 10.37 7.42 15.07; Si23 7.64 5.79 13.83; Si24 11.32 5.68 13.64; Si27 7.70 9.45 13.87; Si145 11.77 5.78 16.00"}]}, "run_times": ["relaxations with the learned potential PET-MAD and D3(BJ), 2 runs (145 atoms): 324 to 471 s each on 8 vCPUs (AMD EPYC, Intel Xeon).", "r²SCAN+rVV10 relaxation in our DFT code, with the learned potential PET-MAD choosing the steps, 12 runs (145 atoms): 150 to 619 s each on 16 vCPUs (AMD EPYC).", "r²SCAN+rVV10 single point in our DFT code, with a search for lower electronic states, 12 runs (145 atoms): 96 to 166 s each on 16 vCPUs (AMD EPYC, Intel Xeon).", "rev-vdW-DF2 single point in our DFT code, with a search for lower electronic states, 2 runs (145 atoms): 66 to 107 s each on 16 vCPUs (AMD EPYC).", "RPBE single point in our DFT code, with a search for lower electronic states, 2 runs (145 atoms): 51 to 56 s each on 16 vCPUs (AMD EPYC).", "HSE06-D3(BJ) single point in our DFT code, with a search for lower electronic states, 2 runs (145 atoms): 19 to 20 s each on one H200."]}